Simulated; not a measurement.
{"material": "P-3m1 La₂O₃(0001) on R-3 BiI₃(0001)", "family": "junctions of semiconductors and insulators", "design": {"substrate": "BiI3", "film": "La2O3", "fit": 1}, "method": "One abrupt interface between two stoichiometric slabs in vacuum, at 0 K, with the film strained to the substrate. Indices are on the axes of each space group's standard setting. Each crystal was relaxed beforehand in r²SCAN+rVV10 in VASP. The learned potential PET-MAD ranked its faces and endings, and with D3 chose the arrangement, and but for magnetic metals and some other magnets set the film's thinning and inner displacements and each slab's far face, which DFT holds as they are. r²SCAN+rVV10 in our DFT code (PAW, 480 eV, dipole correction) relaxed up to 6 Å on each side of the interface, and the same atoms of each slab alone, for up to three pairs of endings. The values are those of the pair with the highest work of separation less the cost of its two cuts, which is the potential's less what the bare slabs gain in DFT. Band edges are those of the unstrained bulk crystals in HSE06, plus any spin–orbit shift, lined up by the atoms' potentials in each slab's middle, and followed to the interface along any field there. The spin–orbit shifts of BiI₃ are HSE06's own, on that build. They're how far the whole zone's edges move, against the mean potential, when the coupling is turned on. The spin–orbit shifts of La₂O₃ are from r²SCAN in VASP.", "check_against_measurements": {"summary": "The valence offsets were compared with published measurements on 103 pairs, whatever face was measured, and the conduction offsets on 40, many of them derived from measured gaps. They were 0.91 and 0.93 eV off (root mean square). Half of the valence offsets were within 0.38 eV, but 19 missed by over 1 eV, and the worst by 3.9 eV. Sorted afterwards, those with a face that is said to be made neutral by a partly filled plane, or with a warning of a field, did no better than predicting no change, and those with a gap of over 6 eV were about 1.2 eV off. The work and the dipole are unchecked. About a fifth of the library was added after this comparison: most of its magnets, ordered alloys and semimetals, every crystal of over 24 atoms, and those with Pr, Nd or a noble gas.", "properties": {"valence offset": {"bar": "missed, with a mean error in a change of 0.92 eV, against a bar of 0.35 and 1.76 for predicting no change", "least_change_taken_as_resolved": "0.95 eV"}, "conduction offset": {"bar": "missed, with a mean error in a change of 0.70 eV, against a bar of 0.35 and 1.42 for predicting no change", "least_change_taken_as_resolved": "0.95 eV"}}}, "known_limit": "Our DFT code often warns that a k-mesh, which is shifted off Γ, lacks the crystal's symmetry. For 107 bulk crystals with that warning, the HSE06 gaps were within 0.1 eV of VASP's. Its effect on the slabs is untested.", "warnings": ["Nothing tests how far the two crystals would react in time, or whether this interface could be grown. Other faces, endings or oxygen contents can give very different values."], "caution": "Some of these results are doubtful; see the notes after them.", "substrate": {"formula": "BiI3", "space_group": "R-3", "lattice_lengths_A": [7.559, 7.559, 20.903], "face": "(0001)", "cells_in_the_ending": 1, "outer_planes_before_relaxing": "I₃, Bi₂ at 1.8 Å", "on_the_relaxed_bare_face": "each element's outermost atom lies at a depth of 0.0 Å for I and 1.8 Å for Bi", "hse06_gap_eV": 1.8, "r2scan_rvv10_gap_without_spin_orbit_coupling_eV": 2.73, "spin_orbit_coupling_included": true, "bare_ionisation_energy_eV": 6.65, "bare_electron_affinity_eV": 4.85}, "film": {"formula": "La2O3", "space_group": "P-3m1", "lattice_lengths_A": [3.924, 3.924, 6.077], "face": "(0001)", "cells_in_the_ending": 1, "outer_planes_before_relaxing": "O, La at 0.7 Å, O at 2.1 Å", "on_the_relaxed_bare_face": "each element's outermost atom lies at a depth of 0.0 Å for O and 0.7 Å for La", "note": "The lattice lengths are the unstrained crystal's, and the bare levels the strained film's.", "hse06_gap_eV": 5.27, "r2scan_rvv10_gap_without_spin_orbit_coupling_eV": 4.18, "spin_orbit_coupling_included": true, "bare_ionisation_energy_eV": 6.81, "bare_electron_affinity_eV": 1.53}, "fit": "4 cells of La₂O₃(0001) on 1 of BiI₃(0001), with [2-1-10] along [1-210], in 49.5 Å² and 84 atoms; the film is strained by −3.7% and −3.7% in the plane and +4.6% along its normal", "values": {"valence_offset_eV": -0.12, "conduction_offset_eV": 3.36, "work_of_separation_J_per_m2": 0.27, "shortest_distance_across_A": 3.24, "interface_dipole_eV": 0.04, "alignment": "between types I and II, as the two valence edges are nearly level"}, "standard_errors": {}, "definitions": {"valence_offset_eV": "The film's valence edge less the substrate's.", "conduction_offset_eV": "The film's conduction edge less the substrate's.", "work_of_separation_J_per_m2": "The energy to part the interface into two relaxed slabs, with the film still strained.", "shortest_distance_across_A": "The shortest distance between an atom of the substrate and one of the film.", "interface_dipole_eV": "How far joining raises the film's levels against the substrate's, from where a common vacuum level puts them."}, "search": ["the learned potential PET-MAD, with D3's dispersion, relaxed 32 placings, and has a work of separation of 0.40 J/m² for this one", "BiI₃ ends, before relaxing and in one cell of its face, in I₃, Bi₂ at 1.8 Å", "La₂O₃ ends, before relaxing and in one cell of its face, in O, La at 0.7 Å, O at 2.1 Å"], "other_endings": [], "bonding": "shortest distance across 3.24 Å (O–I, the film's atom first); contacts within 1.17 times their covalent radii and 0.7 Å of both atoms' shortest: La–I 6.1 per nm² at 3.81–3.85 Å", "structure": {"cell_A": [[7.559, 0.0, 0.0], [-3.779, 6.546, 0.0], [0.0, 0.0, 51.2]], "symbols": "I I I Bi Bi I I I I I I Bi Bi I I I I I I Bi Bi I I I O La O La O O La O La O O La O La O O La O La O O La O La O O La O La O O La O La O O La O La O O La O La O O La O La O O La O La O O La O La O", "substrate_atoms": 24, "positions_from_the_learned_potential_A": [[1.26, 6.53, 6.83], [1.25, 2.19, 6.83], [-2.51, 4.37, 6.83], [-3.78, 6.55, 8.63], [0.0, 4.37, 8.63], [2.52, 4.38, 10.43], [-1.24, 2.17, 10.42], [-1.28, 6.53, 10.43], [5.03, 4.34, 13.71], [5.02, 0.02, 13.71], [1.28, 2.19, 13.71], [0.0, 4.36, 15.5], [3.78, 2.18, 15.52], [-1.25, 2.2, 17.32], [-1.24, 6.53, 17.32], [2.5, 4.36, 17.32], [1.28, 2.19, 20.58], [-2.49, 4.36, 20.59], [5.05, 0.01, 20.59], [3.79, 2.19, 22.32], [0.02, 0.01, 22.37], [2.52, 0.03, 24.2], [2.59, 4.4, 24.22], [6.32, 2.14, 24.19], [5.83, 1.08, 44.37], [0.16, 6.53, 43.65], [3.95, 2.18, 42.06], [5.83, 1.08, 40.5], [0.17, 6.54, 39.76], [5.83, 1.08, 37.99], [0.17, 6.53, 37.27], [3.95, 2.17, 35.71], [5.83, 1.08, 34.14], [0.16, 6.53, 33.42], [5.83, 1.08, 31.66], [0.17, 6.54, 30.91], [3.96, 2.18, 29.38], [5.85, 1.11, 27.75], [0.21, 6.53, 27.1], [2.05, 1.08, 44.37], [-3.62, 6.53, 43.65], [0.17, 2.18, 42.06], [2.05, 1.08, 40.5], [-3.61, 6.54, 39.76], [2.06, 1.08, 37.99], [-3.61, 6.53, 37.27], [0.17, 2.17, 35.71], [2.05, 1.08, 34.14], [-3.61, 6.53, 33.42], [2.05, 1.08, 31.66], [-3.62, 6.54, 30.9], [0.15, 2.17, 29.37], [2.06, 1.05, 27.75], [-3.62, 6.54, 27.08], [3.94, 4.35, 44.37], [2.05, 3.26, 43.65], [2.06, 5.45, 42.06], [3.94, 4.35, 40.5], [2.06, 3.26, 39.76], [3.94, 4.35, 37.99], [2.06, 3.26, 37.27], [2.06, 5.44, 35.71], [3.94, 4.35, 34.14], [2.05, 3.26, 33.42], [3.94, 4.35, 31.66], [2.06, 3.26, 30.91], [2.07, 5.43, 29.37], [3.92, 4.36, 27.76], [2.03, 3.22, 27.12], [0.17, 4.35, 44.37], [-1.73, 3.26, 43.65], [-1.72, 5.45, 42.06], [0.16, 4.35, 40.5], [-1.72, 3.26, 39.76], [0.17, 4.35, 37.99], [-1.72, 3.26, 37.27], [-1.72, 5.44, 35.71], [0.16, 4.35, 34.14], [-1.72, 3.26, 33.42], [0.16, 4.35, 31.65], [-1.73, 3.26, 30.9], [-1.72, 5.47, 29.37], [0.18, 4.36, 27.8], [-1.73, 3.32, 27.11]], "relaxed_positions_A": [[1.26, 6.53, 6.83], [1.25, 2.19, 6.83], [-2.51, 4.37, 6.83], [-3.78, 6.55, 8.63], [0.0, 4.37, 8.63], [2.52, 4.38, 10.43], [-1.24, 2.17, 10.42], [-1.28, 6.53, 10.43], [5.03, 4.34, 13.71], [5.02, 0.02, 13.71], [1.28, 2.19, 13.71], [0.0, 4.36, 15.5], [3.78, 2.18, 15.52], [-1.25, 2.2, 17.32], [-1.24, 6.53, 17.32], [2.5, 4.36, 17.32], [1.31, 2.21, 20.59], [-2.45, 4.34, 20.58], [5.06, -0.01, 20.58], [3.83, 2.18, 22.33], [0.05, -0.0, 22.38], [2.51, 0.05, 24.19], [2.65, 4.39, 24.2], [6.33, 2.1, 24.19], [5.82, 1.08, 44.45], [0.15, 6.54, 43.73], [3.94, 2.18, 42.14], [5.82, 1.08, 40.58], [0.16, 6.54, 39.84], [5.82, 1.08, 38.07], [0.15, 6.54, 37.35], [3.93, 2.18, 35.79], [5.82, 1.08, 34.22], [0.15, 6.54, 33.5], [5.82, 1.09, 31.71], [0.15, 6.54, 30.98], [3.93, 2.17, 29.42], [5.83, 1.1, 27.83], [0.18, 6.53, 27.15], [2.04, 1.08, 44.45], [-3.63, 6.54, 43.73], [0.16, 2.18, 42.14], [2.04, 1.08, 40.58], [-3.62, 6.54, 39.84], [2.04, 1.08, 38.07], [-3.62, 6.54, 37.35], [0.16, 2.18, 35.79], [2.04, 1.08, 34.22], [-3.62, 6.54, 33.5], [2.04, 1.08, 31.71], [-3.63, 6.54, 30.98], [0.14, 2.17, 29.42], [2.04, 1.07, 27.83], [-3.63, 6.54, 27.13], [3.93, 4.36, 44.45], [2.04, 3.26, 43.73], [2.05, 5.46, 42.14], [3.93, 4.36, 40.58], [2.05, 3.27, 39.84], [3.93, 4.36, 38.07], [2.04, 3.27, 37.35], [2.05, 5.45, 35.79], [3.93, 4.36, 34.22], [2.04, 3.27, 33.5], [3.93, 4.36, 31.7], [2.05, 3.26, 30.98], [2.05, 5.45, 29.42], [3.91, 4.36, 27.84], [2.02, 3.24, 27.16], [0.15, 4.36, 44.45], [-1.74, 3.26, 43.73], [-1.73, 5.46, 42.14], [0.15, 4.36, 40.58], [-1.73, 3.27, 39.84], [0.15, 4.36, 38.07], [-1.73, 3.27, 37.35], [-1.73, 5.45, 35.79], [0.15, 4.36, 34.22], [-1.74, 3.27, 33.5], [0.15, 4.36, 31.7], [-1.74, 3.26, 30.98], [-1.74, 5.46, 29.42], [0.15, 4.36, 27.89], [-1.74, 3.3, 27.16]], "largest_force_eV_per_A": 0.025}, "notes_on_the_results": {"warnings": ["In the slab of La₂O₃, the elements' potentials have shifted from the bulk's by amounts that differ by 0.37 eV, and their mean places its edges.", "The comparison with measurements had no search of the whole zone, and took every spin–orbit shift from r²SCAN, so it doesn't test how the edges of BiI₃ are found here."]}, "run_times": ["structure search with the learned potential PET-MAD and D3 (84 atoms): 159 s on 16 vCPUs (AMD EPYC).", "r²SCAN+rVV10 potentials and edges of a bulk crystal in our DFT code, 2 runs (5 to 8 atoms): 6 to 7 s each on 16 vCPUs (AMD EPYC).", "HSE06 band edges of a bulk crystal in our DFT code, 2 runs (5 to 8 atoms): 7 to 22 s each on 16 vCPUs (AMD EPYC).", "r²SCAN+rVV10 relaxation of a slab in our DFT code, 3 runs (24 to 84 atoms): 50 to 1,102 s each on 16 vCPUs (Intel Xeon).", "r²SCAN+rVV10 single point of a slab in our DFT code, 3 runs (24 to 84 atoms): 22 to 318 s each on 16 vCPUs (AMD EPYC, Intel Xeon).", "HSE06 band edges of BiI₃, at listed points and over the zone, in our DFT code (8 atoms): 42 s on 16 vCPUs (AMD EPYC).", "HSE06 band edges of BiI₃ over the zone, without and with spin–orbit coupling, each started from r²SCAN, in our DFT code (8 atoms): 558 s on 16 vCPUs (Intel Xeon).", "HSE06 band edges of La₂O₃, at listed points and over the zone, in our DFT code (5 atoms): 16 s on 16 vCPUs (Intel Xeon)."]}